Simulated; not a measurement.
{"series": "Pairs of an interstitial O with a defect on a site of Si in 4H-SiC, at the charge 0", "what_changes": "the partner", "about": "These values are gathered from the members' own records, and the series may have further members that aren't given here. A pair of members is compared in the methods that have both. The methods disagree on it if two put it in opposite orders, each by more than any stated margin, and it's otherwise too close to tell if one is within that margin. Signs are counted likewise. A percentage is null where the mean size is within the margin. Agreement between methods doesn't show that they're right.", "quantities": [{"quantity": "the relaxation volume, in Å³", "methods_and_checks": ["Plane-wave PAW DFT, from supercells' stresses, with each method on its own lattice. Against measurements, and as a share of their mean size, HSE06 missed the volumes of 12 dopants in Si, Ge, GaAs and diamond by 20% on average, the pressure shifts of 16 levels in Si, Ge, GaAs and InP by 19%, and the traceless dipoles of 6 defects in Si and diamond by 26%, with every clear sign right. Most of those levels' shifts are largely the band's own. No other host was checked, and so no oxide or nitride."], "members": [{"member": "Al on a site of Si", "HSE06": 13.0, "DD-r²SCAN": 13.0, "r²SCAN": 13.1}, {"member": "B on a site of Si", "HSE06": 5.5, "DD-r²SCAN": 5.7, "r²SCAN": 5.7}, {"member": "Be on a site of Si", "HSE06": 4.7, "r²SCAN": 5.1, "HSEsol": 4.4}, {"member": "C on a site of Si", "HSE06": -1.0, "DD-r²SCAN": -0.7, "r²SCAN": -0.5}, {"member": "Ga on a site of Si", "HSE06": 14.4, "DD-r²SCAN": 14.4, "r²SCAN": 14.5}, {"member": "Mg on a site of Si", "HSE06": 15.9, "DD-r²SCAN": 15.8, "r²SCAN": 16.0}, {"member": "Sc on a site of Si", "HSE06": 18.6, "DD-r²SCAN": 18.7, "r²SCAN": 18.8}, {"member": "Ti on a site of Si", "HSE06": 14.8, "DD-r²SCAN": 14.9, "r²SCAN": 15.1}], "agreement": {"margin": 0.7, "all methods": {"on_each_member's_sign": {"agree": 7, "disagree": 0, "too_close_to_tell": 1}, "on_each_pair's_order": {"agree": 26, "disagree": 0, "too_close_to_tell": 2}}, "r²SCAN against HSE06": {"on_each_member's_sign": {"agree": 7, "disagree": 0, "too_close_to_tell": 1}, "on_each_pair's_order": {"agree": 26, "disagree": 0, "too_close_to_tell": 2}, "mean_difference": 0.237, "mean_absolute_difference_as_percent_of_the_mean_size": 2.2, "mean_absolute_difference_in_changes_between_members_as_percent_of_their_mean_size": 2.2}, "DD-r²SCAN against HSE06": {"on_each_member's_sign": {"agree": 6, "disagree": 0, "too_close_to_tell": 1}, "on_each_pair's_order": {"agree": 20, "disagree": 0, "too_close_to_tell": 1}, "mean_difference": 0.0857, "mean_absolute_difference_as_percent_of_the_mean_size": 1.0, "mean_absolute_difference_in_changes_between_members_as_percent_of_their_mean_size": 2.1}}}]}